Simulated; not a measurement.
{"property": "local vibrational modes of a defect", "host": "α-Al₂O₃", "formula": "Al2O3", "defect": "C on a site of Al paired with a vacancy of O", "symbol": "C_Al–v_O", "charge": "+1", "space_group_of_the_host": "R-3c", "series": ["Local modes of C on a site of Al paired with another defect, in α-Al₂O₃", "Local modes of C_Al–v_O in α-Al₂O₃, by charge", "Local modes of C_Al–v_O(+1) across hosts"], "method": "Every value is calculated by DFT, and not measured, in the plane-wave PAW program VASP 6.6.1, and is in the meta-GGA r²SCAN unless it's under another method's name. The cell has 80 sites, on the lattice of r²SCAN in our DFT code, with one mean-value k-point, a cutoff of 500 eV and the PAW files Al, C_GW_new and O_GW_new. Its charge has a uniform background, and its forces no correction for that. Each run began with a rough one in PBEsol, from neutral atoms, whose mismatch in charge can set off a BRMIX warning there. The form and spin that it starts from were the lowest at this charge in HSE06, in a search of many sites, shapes and spins in our DFT code, on an earlier build, in which this charge is stable for some Fermi levels. That leaves out states whose carrier spreads into the host's bands. Such a search misses a lower form in about 4% of cases. r²SCAN relaxed that start, and moved the light atom (C#1) by ±0.02 Å along three axes. The other force constants began as the perfect supercell's in r²SCAN, with guessed springs for new bonds. Those that a local mode needs were then calculated, by further moves along it, until at least 95% of it lay along calculated moves. That analysis is by our own code. To compare methods, the screened hybrid HSE06 and the GGAs PBEsol and RPBE were each set to relax the defect in that cell, and to move it there along the highest of those modes, up to three (only the highest of a degenerate set), allowing for a small change in their shape. All keep that one lattice. Each method's own would change its values. There is no dispersion term, spin–orbit coupling, temperature or zero-point expansion of the lattice.", "lab_check": "For modes of heavier atoms, r²SCAN passed a check against 45 measured lines in semiconductors, with none in an oxide. It found no mode for one. Its harmonic values of the rest were 2.0% off on average and 9% at worst, and its changes between defects in one host were 8% off, with the right sign in 269 of the 270 that were over 3%. HSE06 was about 2% off, and PBEsol and RPBE 3 to 4% too low. Over both H and heavier atoms, 45 isotope shifts were 4.6% off. Most of the measured lines were read in abstracts, reviews and tables, and no mode in a gap of the host's bands was among them.", "known_error": "In 95 defects in oxides, nitrides and other crystals with wide gaps, a cell of about twice this size changed local modes by 0.5% on average and 2.6% at most, but for one that relaxed otherwise. A 2×2×2 k-mesh changed those of about 120 defects by 0.2% on average and 3% at most. Harder PAW files at 950 eV changed 115 defects' modes by 0.5% on average and 7% at most. Moving every atom changed three defects' by at most 0.2%. A mode near a band's edge can count as local in one cell and not in another, and one can be missed if it's weakly localised, above all in a gap, or if it lies mostly on a displaced neighbour. Under 1,000 cm⁻¹ HSE06's values, which come from its forces, are now and then rough. ", "definitions": "A local mode here lies outside the perfect crystal's phonon bands (over 1% above their top, or in a gap and 2.5% clear of them), and has at least 30% of its kinetic energy on the light atoms and their neighbours. The defect's other atoms may have modes of their own, which are given apart, and only where they were calculated and lie over 2% above the bands. The point group is that of the atoms within about 3 Å of the defect, to 0.05 Å. Modes that it makes degenerate are given as one, at their mean, since the cell's shape and its k-points can split them, and can lower the point group too. Wavenumbers are harmonic unless they're called anharmonic, and are for each element's commonest isotope. Whether a mode shows in infrared absorption or Raman scattering isn't calculated. A light atom's force constants and own wavenumbers are with every other atom held, along its three principal axes, and aren't lines of a spectrum. Its quartiles are those of the wavenumbers among which its kinetic energy along that axis is shared once all atoms move. Inside the host's bands these are rough, since they rest mostly on the perfect crystal's force constants, and are no sharp lines. A small v is a vacancy.", "structure_in_r²SCAN": {"shape": "One C lies 0.85 Å from a 6-fold site of Al, with 2 O at 1.33 to 1.35 Å. A 4-fold site of O is empty, 1.64 Å from the C.", "point_group": "C1", "atoms_Å": {"C#1": "0.000 0.000 0.000", "O#2": "-1.329 0.052 0.023", "O#3": "0.584 1.217 0.058"}, "largest_force_left_eV/Å": 0.008}, "electrons_in_r²SCAN": {"net_spin_μB": 0, "least_gap_within_one_spin_at_the_k_point_eV": 3.71, "energies_of_other_net_spins_above_it_unrelaxed_eV": {"2 μB": 2.49}}, "top_of_the_host's_phonon_bands_in_r²SCAN": "877 cm⁻¹, from the force constants of a perfect cell of 190 sites. Those lack the long-range field of the longest longitudinal optical waves, which may lie higher, or in a gap. Without that field a gap among the optical bands can also close, and a mode in it then isn't listed.", "local_modes": [{"r²SCAN_wavenumber_cm⁻¹": 1159, "degeneracy": 1, "lies": "32% above the host's phonon bands", "motion": "It mainly stretches O#2–C#1.", "shares_of_its_kinetic_energy": {"C#1": 0.6, "O#2": 0.31, "O#3": 0.06}, "moves_for_a_longest_of_1": {"C#1": "0.85 -0.52 -0.02", "O#2": "-0.60 0.18 0.03", "O#3": "-0.02 0.27 0.01"}, "changes_of_bonds_with_those_moves": {"C#1–O#2": 1.48, "C#1–O#3": 0.34}, "direction_of_C#1's_move": "89° from the c axis", "isotopes_in_r²SCAN": [{"change": "¹³C in place of ¹²C at C#1", "wavenumber_cm⁻¹": 1132, "shift_cm⁻¹": -26.8}, {"change": "¹⁸O in place of ¹⁶O at O#2", "wavenumber_cm⁻¹": 1139, "shift_cm⁻¹": -19.7}], "by_method_cm⁻¹": {"r²SCAN": 1159, "HSE06": 1212, "PBEsol": 1142, "RPBE": 1120}, "methods'_range_as_%_of_their_mean": 7.9}, {"r²SCAN_wavenumber_cm⁻¹": 1062, "degeneracy": 1, "lies": "21% above the host's phonon bands", "motion": "It mainly stretches O#3–C#1.", "shares_of_its_kinetic_energy": {"C#1": 0.63, "O#3": 0.24, "O#2": 0.03}, "moves_for_a_longest_of_1": {"C#1": "-0.56 -0.83 -0.03", "O#2": "0.16 0.08 0.01", "O#3": "0.19 0.50 0.02"}, "changes_of_bonds_with_those_moves": {"C#1–O#2": -0.67, "C#1–O#3": 1.52}, "direction_of_C#1's_move": "88° from the c axis", "isotopes_in_r²SCAN": [{"change": "¹³C in place of ¹²C at C#1", "wavenumber_cm⁻¹": 1036, "shift_cm⁻¹": -25.7}, {"change": "¹⁸O in place of ¹⁶O at O#3", "wavenumber_cm⁻¹": 1048, "shift_cm⁻¹": -14.1}], "by_method_cm⁻¹": {"r²SCAN": 1062, "HSE06": 1123, "PBEsol": 1099, "RPBE": 1070}, "methods'_range_as_%_of_their_mean": 5.6}], "light_atoms_in_r²SCAN": [{"atom": "C#1", "neighbours_Å": {"O#2": 1.33, "O#3": 1.351}, "angle_between_them_°": 113, "principal_axes": [{"axis": "-0.92 0.39 0.02", "force_constant_eV/Å²": 39.3, "own_wavenumber_cm⁻¹": 944, "quartiles_cm⁻¹": [380, 1160, 1160]}, {"axis": "0.39 0.92 0.04", "force_constant_eV/Å²": 34.8, "own_wavenumber_cm⁻¹": 888, "quartiles_cm⁻¹": [460, 1060, 1060]}, {"axis": "0.00 -0.04 1.00", "force_constant_eV/Å²": 10.9, "own_wavenumber_cm⁻¹": 496, "quartiles_cm⁻¹": [420, 520, 560]}]}], "bonds_by_method_Å": {"mean from C#1 to O#2 and O#3": {"r²SCAN": 1.341, "HSE06": 1.329, "PBEsol": 1.336, "RPBE": 1.345}}, "host_crystal": {"primitive_cell_Å": ["-4.7596 0.0000 0.0000", "2.3798 -4.1219 0.0000", "-2.3798 1.3740 4.3321"], "supercell_matrices": {"80 sites": [[-2, -2, 0], [-2, 0, 0], [0, 0, -2]]}}, "run_times": ["r²SCAN relaxation, force constants and local modes, in VASP, in the small cell (79 atoms): 1,997 s on 16 vCPUs (AMD EPYC).", "HSE06 relaxation and displacements, in VASP, in the small cell (79 atoms): 2,377 s on 16 vCPUs (AMD EPYC).", "PBEsol relaxation and displacements, in VASP, in the small cell (79 atoms): 299 s on 16 vCPUs (AMD EPYC).", "RPBE relaxation and displacements, in VASP, in the small cell (79 atoms): 225 s on 16 vCPUs (AMD EPYC).", "r²SCAN single point at another spin, in VASP, in the small cell (79 atoms): 117 s on 16 vCPUs (Intel Xeon)."]}